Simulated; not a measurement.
{"series": "The wires of Ru2Si (space group Pnma) along [100]", "what_changes": "the diameter, and with it the cross-section's shape and any surplus element", "about": "These values are gathered from the members' own records, and the series may have further members that aren't given here. A pair of members is compared in the methods that have both. The methods disagree on it if two put it in opposite orders, each by more than any stated margin, and it's otherwise too close to tell if one is within that margin. Signs are counted likewise. A percentage is null where the mean size is within the margin. Agreement between methods doesn't show that they're right.", "quantities": [{"quantity": "the ballistic conductance per area along [100], in 1/(fΩ m²)", "methods_and_checks": [{"for": ["0.43 nm, of Ru4Si2", "0.61 nm, of Ru8Si4"], "about": "Plane-wave DFT in VASP, for perfect, free-standing cuts through the crystal, relaxed in r²SCAN in their shortest repeat, and scaled to each other method's lattice. Sizes are nominal. The ballistic conductance counts the open channels at 300 K, and isn't a resistivity. It hasn't been checked against measurements."}, {"for": ["0.87 nm, of Ru16Si8"], "about": "Plane-wave DFT in VASP, for perfect, free-standing cuts through the crystal, relaxed in r²SCAN in their shortest repeat, and scaled to each other method's lattice. PBEsol+SOC has spin–orbit coupling. Sizes are nominal. The ballistic conductance counts the open channels at 300 K, and isn't a resistivity. It hasn't been checked against measurements."}], "members": [{"member": "0.43 nm, of Ru4Si2", "note": "It has moments in r²SCAN, unlike the bulk in these runs. r²SCAN tends to overestimate a metal's moments, so they may be too large or spurious.", "r²SCAN": 0.764, "PBEsol": 0.886, "RPBE": 0.857}, {"member": "0.61 nm, of Ru8Si4", "note": "It has moments in r²SCAN, unlike the bulk in these runs. r²SCAN tends to overestimate a metal's moments, so they may be too large or spurious. The methods differ by over half on the largest moment, which is part of their spread. In r²SCAN it has a gap, so only thermal carriers conduct, and their number is very unsure, as these functionals usually underestimate gaps. The work function is then counted from within that gap. In PBEsol and RPBE the conductance changes by over half within 0.1 eV of the chemical potential, so a small error in the levels would move it much.", "r²SCAN": 0.077, "PBEsol": 0.798, "RPBE": 0.657}, {"member": "0.87 nm, of Ru16Si8", "note": "An atom moved by 0.7 Å from the ideal cut, so this has partly rebuilt itself, and may no longer have the named faces or the crystal's packing.", "r²SCAN": 0.303, "PBEsol": 0.353, "RPBE": 0.331, "PBEsol+SOC": 0.293}], "agreement": {"margin": 0.02, "all methods": {"on_each_member's_sign": {"agree": 3, "disagree": 0}, "on_each_pair's_order": {"agree": 2, "disagree": 1}}, "PBEsol against r²SCAN": {"on_each_member's_sign": {"agree": 3, "disagree": 0}, "on_each_pair's_order": {"agree": 2, "disagree": 1}, "mean_difference": 0.298, "mean_absolute_difference_as_percent_of_the_mean_size": 78.1, "mean_absolute_difference_in_changes_between_members_as_percent_of_their_mean_size": 97.7}, "RPBE against r²SCAN": {"on_each_member's_sign": {"agree": 3, "disagree": 0}, "on_each_pair's_order": {"agree": 2, "disagree": 1}, "mean_difference": 0.234, "mean_absolute_difference_as_percent_of_the_mean_size": 61.3, "mean_absolute_difference_in_changes_between_members_as_percent_of_their_mean_size": 80.3}}}, {"quantity": "the excess energy over the bulk and any surplus element, for the nominal surface, in J/m²", "methods_and_checks": [{"for": ["0.43 nm, of Ru4Si2", "0.61 nm, of Ru8Si4"], "about": "Plane-wave DFT in VASP, for perfect, free-standing cuts through the crystal, relaxed in r²SCAN in their shortest repeat, and scaled to each other method's lattice. Sizes are nominal. The ballistic conductance counts the open channels at 300 K, and isn't a resistivity. It hasn't been checked against measurements."}, {"for": ["0.87 nm, of Ru16Si8"], "about": "Plane-wave DFT in VASP, for perfect, free-standing cuts through the crystal, relaxed in r²SCAN in their shortest repeat, and scaled to each other method's lattice. PBEsol+SOC has spin–orbit coupling. Sizes are nominal. The ballistic conductance counts the open channels at 300 K, and isn't a resistivity. It hasn't been checked against measurements."}], "members": [{"member": "0.43 nm, of Ru4Si2", "note": "It has moments in r²SCAN, unlike the bulk in these runs. r²SCAN tends to overestimate a metal's moments, so they may be too large or spurious.", "r²SCAN": 2.71, "PBEsol": 2.99, "RPBE": 2.32}, {"member": "0.61 nm, of Ru8Si4", "note": "It has moments in r²SCAN, unlike the bulk in these runs. r²SCAN tends to overestimate a metal's moments, so they may be too large or spurious. The methods differ by over half on the largest moment, which is part of their spread. In r²SCAN it has a gap, so only thermal carriers conduct, and their number is very unsure, as these functionals usually underestimate gaps. The work function is then counted from within that gap. In PBEsol and RPBE the conductance changes by over half within 0.1 eV of the chemical potential, so a small error in the levels would move it much.", "r²SCAN": 2.75, "PBEsol": 3.0, "RPBE": 2.35}, {"member": "0.87 nm, of Ru16Si8", "note": "An atom moved by 0.7 Å from the ideal cut, so this has partly rebuilt itself, and may no longer have the named faces or the crystal's packing.", "r²SCAN": 2.61, "PBEsol": 2.81, "RPBE": 2.21}], "agreement": {"margin": 0.03, "all methods": {"on_each_member's_sign": {"agree": 3, "disagree": 0}, "on_each_pair's_order": {"agree": 2, "disagree": 0, "too_close_to_tell": 1}}, "PBEsol against r²SCAN": {"on_each_member's_sign": {"agree": 3, "disagree": 0}, "on_each_pair's_order": {"agree": 2, "disagree": 0, "too_close_to_tell": 1}, "mean_difference": 0.243, "mean_absolute_difference_as_percent_of_the_mean_size": 9.0, "mean_absolute_difference_in_changes_between_members_as_percent_of_their_mean_size": 57.1}, "RPBE against r²SCAN": {"on_each_member's_sign": {"agree": 3, "disagree": 0}, "on_each_pair's_order": {"agree": 2, "disagree": 0, "too_close_to_tell": 1}, "mean_difference": -0.397, "mean_absolute_difference_as_percent_of_the_mean_size": 14.7, "mean_absolute_difference_in_changes_between_members_as_percent_of_their_mean_size": 7.1}}}]}